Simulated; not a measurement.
{"material": "Fm-3m Cu(100) on Cmcm CaSO₄(010)", "family": "metals on semiconductors and insulators", "design": {"substrate": "CaSO4", "film": "Cu", "fit": 1}, "method": "One abrupt interface between two stoichiometric slabs in vacuum, at 0 K, with the film strained to the substrate. Indices are on the axes of each space group's standard setting. Each crystal was relaxed beforehand in r²SCAN+rVV10 in VASP. The learned potential PET-MAD ranked its faces and endings, and with D3 chose the arrangement, and but for magnetic metals and some other magnets set the film's thinning and inner displacements and each slab's far face, which DFT holds as they are. r²SCAN+rVV10 in our DFT code (PAW, 480 eV, dipole correction) relaxed up to 6 Å on each side of the interface, and the same atoms of each slab alone, for up to three pairs of endings. The values are those of the pair with the highest work of separation less the cost of its two cuts, which is the potential's less what the bare slabs gain in DFT. Band edges are those of the unstrained bulk crystals in HSE06, plus any spin–orbit shift from r²SCAN in VASP, lined up by the atoms' potentials in each slab's middle, and followed to the interface along any field there.", "check_against_measurements": {"summary": "The barriers were compared with published measurements on 249 pairs, whatever face was measured and with a pair's two barriers related by its measured gap, and were 0.45 eV off for electrons and 0.53 for holes (root mean square), with the largest misses on wide gaps. Their differences between two substrates under one metal beat predicting none, though for electrons only narrowly without the gaps of over 5 eV, but those between two metals on one substrate didn't: they were 0.44 eV off against 0.38, though 70% of those measured at 0.2 eV or more had the right sign. The works were compared with those of 62 pairs, mostly from liquid drops on ceramics or glass and then raised by 28% (the median by which the solid metals' calculated surface energies exceed their liquids' measured surface tensions), and were 0.76 J/m² too high on average, most of all on nitrides, SiC and diamond, and their differences were worse than predicting none (1.04 against 0.54 J/m²). The dipole is unchecked. Where two metals' barriers were calculated to differ by 0.65 eV or more, the measured difference was typically a third of that, so a ranking of metals is the calculation's, and may not hold in real contacts. The 25 electron barriers that were calculated at 0.6 eV or less, with 1.5 eV or more for holes, were 0.5 eV too low on average. About a fifth of the library was added after this comparison: most of its magnets, ordered alloys and semimetals, every crystal of over 24 atoms, and those with Pr, Nd or a noble gas. Eleven electron barriers with those metals, seven of them Cr's, were then 0.77 eV off, or 0.43 without Cr on BN, which was 2.2 eV too low. Three more were stopped unfinished.", "properties": {"electron barrier": {"bar": "missed, with an error in a change of substrate of 0.63 eV, against a bar of 0.40 and 1.31 for predicting no change", "least_change_taken_as_resolved": "0.65 eV"}, "hole barrier": {"bar": "missed, with an error in a change of substrate of 0.80 eV, against a bar of 0.40 and 1.71 for predicting no change", "least_change_taken_as_resolved": "0.8 eV"}}, "failed": {"a barrier's change between two metals on one substrate": "an error of 0.44 eV, against a bar of 0.40 and 0.38 for predicting no change", "work of separation": "an error in a change of 1.04 J/m², against a bar of 0.45 and 0.54 for predicting no change"}}, "warnings": ["Nothing tests how far the two crystals would react in time, or whether this interface could be grown. Other faces, endings or oxygen contents can give very different values."], "caution": "Some of these results are doubtful; see the notes after them.", "substrate": {"formula": "CaSO4", "space_group": "Cmcm", "lattice_lengths_A": [6.945, 6.18, 6.971], "face": "(010)", "cells_in_the_ending": 1, "outer_planes_before_relaxing": "O₂, CaS at 0.9 Å, O₂ at 1.2 Å, O₂ at 1.8 Å", "on_the_relaxed_bare_face": "each element's outermost atom lies at a depth of 0.0 Å for O, 0.8 Å for S and 0.9 Å for Ca", "hse06_gap_eV": 8.22, "r2scan_rvv10_gap_without_spin_orbit_coupling_eV": 6.95, "spin_orbit_coupling_included": false, "bare_ionisation_energy_eV": 8.54, "bare_electron_affinity_eV": 0.32}, "film": {"formula": "Cu", "space_group": "Fm-3m", "lattice_lengths_A": [3.569, 3.569, 3.569], "face": "(100)", "cells_in_the_ending": 1, "outer_planes_before_relaxing": "Cu, Cu at 1.8 Å", "note": "The lattice lengths are the unstrained crystal's, and the bare levels the strained film's.", "bare_work_function_eV": 4.69}, "fit": "8 cells of Cu(100) on 1 of CaSO₄(010), with [010] along [100], in 48.4 Å² and 128 atoms; the film is strained by −2.4% and −2.7% in the plane and +3.1% along its normal", "values": {"electron_barrier_eV": 3.62, "hole_barrier_eV": 4.6, "work_of_separation_J_per_m2": 0.4, "shortest_distance_across_A": 2.24, "interface_dipole_eV": 0.75}, "standard_errors": {}, "definitions": {"electron_barrier_eV": "The substrate's conduction edge less the Fermi level.", "hole_barrier_eV": "The Fermi level less the substrate's valence edge.", "work_of_separation_J_per_m2": "The energy to part the interface into two relaxed slabs, with the film still strained.", "shortest_distance_across_A": "The shortest distance between an atom of the substrate and one of the film.", "interface_dipole_eV": "How far joining raises the film's levels against the substrate's, from where a common vacuum level puts them."}, "search": ["the learned potential PET-MAD, with D3's dispersion, relaxed 32 placings, and has a work of separation of 0.62 J/m² for this one", "CaSO₄ ends, before relaxing and in one cell of its face, in O₂, CaS at 0.9 Å, O₂ at 1.2 Å, O₂ at 1.8 Å"], "other_endings": [], "bonding": "shortest distance across 2.24 Å (Cu–O, the film's atom first); contacts within 1.17 times their covalent radii and 0.7 Å of both atoms' shortest: Cu–O 4.1 per nm² at 2.24–2.26 Å, Cu–Ca 4.1 per nm² at 3.51–3.52 Å", "structure": {"cell_A": [[6.945, 0.0, 0.0], [0.0, 6.971, 0.0], [0.0, 0.0, 44.8]], "symbols": "O O Ca S O O O O S Ca O O O O Ca S O O O O S Ca O O O O Ca S O O O O S Ca O O O O Ca S O O O O S Ca O O O O Ca S O O O O S Ca O O O O Ca S O O O O S Ca O O Cu Cu Cu Cu Cu Cu Cu Cu Cu Cu Cu Cu Cu Cu Cu Cu Cu Cu Cu Cu Cu Cu Cu Cu Cu Cu Cu Cu Cu Cu Cu Cu Cu Cu Cu Cu Cu Cu Cu Cu Cu Cu Cu Cu Cu Cu Cu Cu Cu Cu Cu Cu Cu Cu Cu Cu", "substrate_atoms": 72, "positions_from_the_learned_potential_A": [[2.24, 1.74, 6.81], [4.7, 1.75, 6.8], [6.94, 1.74, 7.69], [3.47, 1.74, 7.61], [0.01, 4.02, 7.89], [6.95, 6.42, 7.89], [3.48, 2.94, 8.51], [3.48, 0.54, 8.51], [0.0, 5.22, 8.74], [3.47, 5.23, 9.01], [1.19, 5.23, 9.65], [5.75, 5.22, 9.64], [5.76, 1.74, 9.88], [1.19, 1.74, 9.88], [3.47, 1.74, 10.69], [0.0, 1.74, 10.76], [3.47, 4.04, 11.09], [3.47, 6.41, 11.09], [0.0, 2.93, 11.64], [0.0, 0.56, 11.64], [3.47, 5.23, 11.98], [6.94, 5.23, 11.94], [4.66, 5.23, 12.85], [2.28, 5.23, 12.85], [2.28, 1.74, 12.98], [4.66, 1.74, 12.98], [0.0, 1.74, 13.84], [3.47, 1.74, 13.86], [0.0, 4.05, 14.18], [0.0, 6.41, 14.18], [3.47, 2.92, 14.74], [3.47, 0.56, 14.74], [0.0, 5.23, 15.07], [3.47, 5.23, 15.08], [1.19, 5.23, 15.94], [5.76, 5.23, 15.94], [5.76, 1.74, 16.07], [1.19, 1.74, 16.07], [3.47, 1.74, 16.93], [0.0, 1.74, 16.95], [3.47, 4.05, 17.27], [3.47, 6.41, 17.27], [0.0, 2.92, 17.83], [0.0, 0.56, 17.83], [3.47, 5.23, 18.16], [0.0, 5.23, 18.17], [4.66, 5.23, 19.03], [2.28, 5.23, 19.03], [2.28, 1.74, 19.16], [4.66, 1.74, 19.16], [6.94, 1.74, 20.01], [3.47, 1.74, 20.03], [0.01, 4.04, 20.4], [0.01, 6.42, 20.4], [3.47, 2.92, 20.93], [3.47, 0.57, 20.94], [0.0, 5.23, 21.27], [3.47, 5.23, 21.19], [1.2, 5.23, 22.15], [5.75, 5.22, 22.14], [5.77, 1.74, 22.47], [1.21, 1.75, 22.56], [3.5, 1.75, 23.05], [6.94, 1.74, 23.4], [3.49, 4.03, 23.44], [3.48, 6.43, 23.43], [6.9, 2.95, 24.26], [6.91, 0.54, 24.25], [3.48, 5.24, 24.29], [0.0, 5.23, 24.28], [4.7, 5.25, 25.13], [2.25, 5.24, 25.11], [3.53, 0.0, 38.0], [3.53, 5.23, 36.22], [3.53, 0.01, 34.39], [3.53, 5.23, 32.58], [3.53, 0.0, 30.77], [3.53, 5.23, 28.92], [3.53, 0.09, 27.17], [0.05, 0.0, 38.0], [0.05, 5.23, 36.22], [0.06, 0.01, 34.39], [0.06, 5.23, 32.58], [0.06, 0.0, 30.77], [0.05, 5.23, 28.91], [0.05, 0.03, 27.16], [1.79, 5.23, 38.0], [1.79, 3.49, 36.22], [1.79, 5.23, 34.39], [1.79, 3.49, 32.58], [1.79, 5.23, 30.76], [1.79, 3.5, 28.94], [1.79, 5.23, 27.13], [3.53, 3.49, 38.0], [3.53, 1.75, 36.22], [3.53, 3.49, 34.39], [3.53, 1.75, 32.58], [3.53, 3.49, 30.77], [3.53, 1.75, 28.96], [3.53, 3.41, 27.17], [5.26, 5.23, 38.0], [5.26, 3.49, 36.22], [5.27, 5.23, 34.39], [5.27, 3.49, 32.58], [5.27, 5.23, 30.76], [5.26, 3.5, 28.94], [5.26, 5.23, 27.13], [0.05, 3.49, 38.0], [0.05, 1.75, 36.22], [0.06, 3.49, 34.39], [0.06, 1.75, 32.58], [0.06, 3.49, 30.77], [0.05, 1.75, 28.95], [0.05, 3.47, 27.16], [1.79, 1.75, 38.0], [1.79, 0.0, 36.22], [1.79, 1.75, 34.39], [1.79, 0.0, 32.58], [1.79, 1.75, 30.76], [1.79, 6.97, 28.94], [1.78, 1.75, 27.15], [5.26, 1.75, 38.0], [5.26, 0.0, 36.22], [5.27, 1.75, 34.39], [5.27, 0.0, 32.58], [5.27, 1.75, 30.76], [5.26, 6.97, 28.94], [5.27, 1.75, 27.15]], "relaxed_positions_A": [[2.24, 1.74, 6.81], [4.7, 1.75, 6.8], [6.94, 1.74, 7.69], [3.47, 1.74, 7.61], [0.01, 4.02, 7.89], [6.95, 6.42, 7.89], [3.48, 2.94, 8.51], [3.48, 0.54, 8.51], [0.0, 5.22, 8.74], [3.47, 5.23, 9.01], [1.19, 5.23, 9.65], [5.75, 5.22, 9.64], [5.76, 1.74, 9.88], [1.19, 1.74, 9.88], [3.47, 1.74, 10.69], [0.0, 1.74, 10.76], [3.47, 4.04, 11.09], [3.47, 6.41, 11.09], [0.0, 2.93, 11.64], [0.0, 0.56, 11.64], [3.47, 5.23, 11.98], [6.94, 5.23, 11.94], [4.66, 5.23, 12.85], [2.28, 5.23, 12.85], [2.28, 1.74, 12.98], [4.66, 1.74, 12.98], [0.0, 1.74, 13.84], [3.47, 1.74, 13.86], [0.0, 4.05, 14.18], [0.0, 6.41, 14.18], [3.47, 2.92, 14.74], [3.47, 0.56, 14.74], [0.0, 5.23, 15.07], [3.47, 5.23, 15.08], [1.19, 5.23, 15.94], [5.76, 5.23, 15.94], [5.76, 1.74, 16.07], [1.19, 1.74, 16.07], [3.47, 1.74, 16.93], [0.0, 1.74, 16.95], [3.47, 4.05, 17.27], [3.47, 6.41, 17.27], [0.0, 2.92, 17.83], [0.0, 0.56, 17.83], [3.47, 5.23, 18.16], [0.0, 5.23, 18.17], [4.66, 5.23, 19.03], [2.28, 5.23, 19.03], [2.28, 1.74, 19.16], [4.66, 1.74, 19.16], [6.95, 1.74, 20.08], [3.47, 1.74, 20.03], [-0.0, 4.05, 20.36], [-0.0, 6.41, 20.36], [3.47, 2.92, 20.93], [3.47, 0.56, 20.93], [0.0, 5.23, 21.25], [3.47, 5.23, 21.26], [1.19, 5.23, 22.12], [5.76, 5.23, 22.12], [5.76, 1.74, 22.35], [1.19, 1.74, 22.34], [3.47, 1.74, 23.03], [6.95, 1.74, 23.25], [3.47, 4.03, 23.43], [3.47, 6.42, 23.43], [6.95, 2.95, 24.09], [6.95, 0.54, 24.09], [3.48, 5.23, 24.31], [0.01, 5.23, 24.35], [4.7, 5.23, 25.13], [2.26, 5.23, 25.14], [3.51, 0.0, 38.34], [3.51, 5.23, 36.56], [3.51, 0.0, 34.74], [3.51, 5.23, 32.92], [3.51, -0.0, 31.07], [3.51, 5.23, 29.17], [3.51, 0.07, 27.44], [0.03, 0.0, 38.34], [0.03, 5.23, 36.56], [0.04, 0.0, 34.74], [0.04, 5.23, 32.92], [0.04, -0.0, 31.06], [0.04, 5.23, 29.16], [0.03, -0.0, 27.41], [1.77, 5.23, 38.34], [1.77, 3.49, 36.56], [1.77, 5.23, 34.74], [1.77, 3.49, 32.92], [1.77, 5.23, 31.07], [1.77, 3.5, 29.2], [1.79, 5.23, 27.33], [3.51, 3.49, 38.34], [3.51, 1.75, 36.56], [3.51, 3.49, 34.74], [3.51, 1.75, 32.92], [3.51, 3.5, 31.07], [3.51, 1.75, 29.24], [3.51, 3.42, 27.44], [5.24, 5.23, 38.34], [5.24, 3.49, 36.56], [5.24, 5.23, 34.74], [5.24, 3.49, 32.92], [5.25, 5.23, 31.06], [5.24, 3.5, 29.2], [5.23, 5.23, 27.33], [0.03, 3.49, 38.34], [0.03, 1.75, 36.56], [0.04, 3.49, 34.74], [0.04, 1.75, 32.92], [0.04, 3.5, 31.06], [0.03, 1.75, 29.21], [0.03, 3.49, 27.41], [1.77, 1.74, 38.34], [1.77, 0.0, 36.56], [1.77, 1.75, 34.74], [1.77, 0.0, 32.92], [1.77, 1.75, 31.06], [1.77, 6.96, 29.2], [1.74, 1.75, 27.39], [5.24, 1.74, 38.34], [5.24, 0.0, 36.56], [5.24, 1.75, 34.74], [5.24, 0.0, 32.92], [5.25, 1.75, 31.06], [5.24, 6.96, 29.2], [5.27, 1.75, 27.39]], "largest_force_eV_per_A": 0.102}, "notes_on_the_results": {"known_limit": "Against measurements of liquid metals on crystals with a gap, this method's works of separation did worse than predicting no change. They are those of ideal, clean faces, and can be many times the measured ones, above all on diamond, SiC and nitrides. "}, "run_times": ["structure search with the learned potential PET-MAD and D3 (128 atoms): 562 s on 16 vCPUs (AMD EPYC).", "r²SCAN+rVV10 potentials and edges of a bulk crystal in our DFT code (12 atoms): 5 s on 16 vCPUs (AMD EPYC).", "HSE06 band edges of a bulk crystal in our DFT code (12 atoms): 8 s on 16 vCPUs (AMD EPYC).", "r²SCAN+rVV10 relaxation of a slab in our DFT code, 3 runs (56 to 128 atoms): 27 to 406 s each on 16 vCPUs (AMD EPYC).", "r²SCAN+rVV10 single point of a slab in our DFT code, 3 runs (56 to 128 atoms): 42 to 454 s each on 16 vCPUs (AMD EPYC)."]}